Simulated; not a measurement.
{"formula": "Ag6TeO6", "space_group": "R-3", "property": "Seebeck coefficient against doping and temperature", "of": {"carriers": "holes"}, "method": {"name": "Boltzmann equation at a constant relaxation time, on HSE06's bands with spin–orbit coupling, as our own script fitted them to its levels and r²SCAN's", "program": "The DFT code and BoltzTraP2 26.3.1", "known_error": "In our tests on 16 doped crystals with gaps under 1 eV in r²SCAN, it missed 66 measured coefficients by 20 μV/K in the median, and nine in ten by under 70."}, "notes": ["BoltzTraP2 interpolated the bands from 281 k-points that symmetry leaves distinct, and misses further points near the edges by about 1 meV.", "Each mass is that of one parabolic band with as many holes and the same conductivity or Seebeck coefficient. Those are of the holes alone, and count the undoped crystal's own among them.", "The values without an axis are for grains of all orientations side by side.", "While one sign of carrier conducts, the coefficient depends on how the relaxation time changes with energy, and not on its length. The second set of values has scattering in proportion to the density of states, which in doped crystals missed measurements by more, nearly always falling short, and sometimes had the wrong sign.", "Doping only moves the Fermi level in the static crystal's bands, which is crude at 10²¹ per cm³. Phonon drag and polarons are left out, and whether the crystal can be so doped or so heated isn't calculated.", "The remaining notes are on the crystal's structure and ground state.", "r²SCAN puts Cu's and Ag's filled d levels too high, so such a compound's gap is typically 0.8 to 1.5 eV too narrow, and can close."], "caution": "Some of these results are doubtful; see the notes after them.", "structure": {"cell": {"a": 10.262, "c": 6.113}, "sites": [["Ag", "18f", 0.0878, 0.277, 0.6272], ["Te", "3a", 0, 0, 0], ["O", "18f", 0.0869, 0.1768, 0.1897]], "relaxed_in": "r²SCAN", "starting_structure": "a guess, made by putting other elements into another crystal's structure, and relaxing or resizing it with learned potentials"}, "values": {"net_doping_per_cm3": [1e+18, 1e+19, 1e+20, 1e+21], "seebeck_coefficient_microvolt_per_K": {"300 K": [716, 518, 320, 130], "600 K": [772, 574, 376, 177], "900 K": [667, 600, 403, 203]}, "seebeck_coefficient_with_scattering_by_density_of_states_microvolt_per_K": {"300 K": [682, 484, 287, 105], "600 K": [755, 557, 359, 167], "900 K": [-425, 545, 394, 197]}, "seebeck_coefficient_by_axis_microvolt_per_K": {"a": {"300 K": [720, 522, 324, 134], "600 K": [776, 578, 379, 180], "900 K": [680, 603, 406, 206]}, "c": {"300 K": [705, 507, 309, 117], "600 K": [760, 561, 363, 164], "900 K": [624, 589, 393, 194]}}, "conductivity_over_relaxation_time_1e18_per_ohm_m_s": {"300 K": [0.017, 0.17, 1.7, 15], "600 K": [0.014, 0.14, 1.3, 12], "900 K": [0.012, 0.11, 1.1, 10]}, "conductivity_over_relaxation_time_by_axis_1e18_per_ohm_m_s": {"a": {"300 K": [0.019, 0.19, 1.9, 18], "600 K": [0.016, 0.16, 1.6, 15], "900 K": [0.014, 0.13, 1.3, 12]}, "c": {"300 K": [0.013, 0.13, 1.3, 11], "600 K": [0.0092, 0.091, 0.9, 8.0], "900 K": [0.008, 0.071, 0.7, 6.4]}}, "undoped_seebeck_coefficient_microvolt_per_K": {"900 K": -435}, "undoped_seebeck_coefficient_with_scattering_by_density_of_states_microvolt_per_K": {"900 K": -659}, "undoped_seebeck_coefficient_by_axis_microvolt_per_K": {"a": {"900 K": -415}, "c": {"900 K": -492}}, "undoped_conductivity_over_relaxation_time_1e18_per_ohm_m_s": {"900 K": 0.0087}, "undoped_conductivity_over_relaxation_time_by_axis_1e18_per_ohm_m_s": {"a": {"900 K": 0.0096}, "c": {"900 K": 0.0069}}, "undoped_carriers_of_each_sign_per_cm3": {"900 K": 1.3e+17}, "fermi_level_below_the_valence_band_top_eV": {"300 K": [-0.16, -0.1, -0.04, 0.04], "600 K": [-0.37, -0.25, -0.13, 0.01], "900 K": [-0.59, -0.41, -0.23, -0.04]}, "conductivity_mass_in_electron_masses": {"300 K": [1.6, 1.6, 1.7, 1.8], "600 K": [2.1, 2.1, 2.1, 2.3], "900 K": [2.6, 2.6, 2.6, 2.8]}, "seebeck_mass_in_electron_masses": {"300 K": [5.6, 5.6, 5.6, 5.0], "600 K": [4.3, 4.3, 4.3, 3.9], "900 K": [3.6, 3.6, 3.5, 3.3]}, "highest_power_factor_over_relaxation_time_1e10_W_per_m_K2_s": {"300 K": 28, "600 K": 39, "900 K": 42}, "doping_at_that_power_factor_per_cm3": {"300 K": 6e+20, "600 K": 9e+20, "900 K": 1e+21}, "seebeck_coefficient_at_that_power_factor_microvolt_per_K": {"300 K": 172, "600 K": 187, "900 K": 203}, "gap_of_these_bands_eV": 1.2}, "ground_state": {"method": "r²SCAN", "program": "dft", "energy_above_hull_meV_per_atom": 0, "magnetic_order": "none"}, "notes_on_the_results": {"notes": ["The bands are r²SCAN's, corrected by a fit to HSE06's own levels at 36 k-points. Near the edges the fit misses a point that is left out of it by about 2 meV, on average.", "The bands have a gap of 1.20 eV, against a gap of 0.42 eV in r²SCAN with spin–orbit coupling.", "Within 0.3 eV of their top, the valence bands have maxima at the zone-boundary point k = (0.5, 0.5, 0) (3 valleys), at a point near k = (0.68, 0.32, 0.28) (6 valleys, 0.28 eV lower) and at a point near k = (0.99, 0.01, 0.26) (2 valleys, 0.29 eV lower). Here k is in the reciprocal axes of the conventional cell. Valleys with a barrier of under 15 meV between them count as one.", "The undoped crystal's own electrons and holes change the coefficient by 10 μV/K or more up to 10¹⁸ per cm³ at 900 K, and the second set's often at heavier doping and lower temperature too. Those values hang on the gap, and on giving electrons and holes the same relaxation time.", "The undoped values hang on the gap, and the coefficient above all on the assumption that electrons and holes have the same relaxation time. At 300 and 600 K the gap is too wide for the sums to give them.", "The highest power factor is sought among the dopings of 10¹⁷ to 10²¹ per cm³ that give the coefficient the carriers' own sign, and leave the Fermi level within 0.5 eV of the gap. At 900 K it is still rising at one of those limits.", "The remaining notes are on the crystal's structure and ground state.", "The crystal's relaxation moved far from the starting structure."]}, "run_times": {"this_property": ["r²SCAN+SOC single point with band energies, 7 runs (13 atoms, 5×5×5 k-mesh): from 10 s (bands at 4 k-points) to 29 s (bands at 83 k-points) on 16 vCPUs (AMD EPYC), summing to 2.4 min.", "Gaussian-process model of a hybrid's correction to the bands, 3 runs: 2 s each on 4 vCPUs (AMD EPYC), summing to 6 s.", "HSE06+SOC single point with band energies, 3 runs (13 atoms, 3×3×3 k-mesh, light settings): from 2.2 min (bands at 12 k-points) to 2.2 min (bands at 9 k-points) on 16 vCPUs (AMD EPYC), summing to 6.6 min.", "BoltzTraP2, band interpolation and Boltzmann transport (13 atoms, 7 bands, 281 irreducible k-points): 5 s on 4 vCPUs (Intel Xeon).", "BoltzTraP2, band interpolation and search for valleys (13 atoms, 7 bands, 281 irreducible k-points): 3 s on 4 vCPUs (Intel Xeon).", "Together these used 2.4 vCPU-hours."]}}